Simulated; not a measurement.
{"film": "amorphous In–Ga–Zn oxide (In:Ga:Zn = 10:1:1)", "defect": "an oxygen vacancy", "series": "Oxygen vacancies in amorphous In–Ga–Zn oxide (In:Ga:Zn = 10:1:1), from site to site", "method": "Plane-wave PAW DFT in our DFT code, at the one k-point (¼, ¼, ¼) and at the film's own fixed lattice. r²SCAN found the structures, with the middle of a smooth cutoff at 330 eV in the searches and then at 540 eV. HSE06, DD-PBE0 and HISS are single points at those structures, at 510 eV. DD-PBE0 has 1/ε∞ = 0.25 of exact exchange, by the film's calculated ε∞, and HISS is a double range-separated hybrid. An even number of electrons was relaxed without spin, and then tested for a lower magnetic state in r²SCAN, but in the hybrids only at saddles with a narrow gap. \"HSE06, relaxed\" is no single point, but has each structure converged again in HSE06. At each charge DFT relaxed starting structures about the site, and for a full shell that stayed there a learned potential proposed more. The lowest form at the site was taken, which needn't be the lowest in the cell. Where hops were searched, it then settled, step by step, into any lower minimum that it reaches with its electrons kept, either over less than 0.2 eV or, if that minimum is no hop away, by a way no higher than its lowest hop. Values are for the settled form unless they say otherwise. A vacancy lies at that O site of the perfect film which is left over when all O are matched to those by the least movement, so it can move while trapped electrons stay on some of the same metals. An ionised one often settles at another site, and its main level then includes that move. Annealing, which wasn't done, would let an ionised one find lower sites and the glass close up further about it, and so raise its levels. A hop moves an O or H by over 1.5 Å to another site, or changes what an H is bonded to. It keeps any trapped electrons at every minimum and saddle on its way, and in r²SCAN has a barrier back of at least 0.15 eV. Its barrier is r²SCAN's highest saddle over the start, with no zero-point energy or correction for images. Where it has several, those within 0.1 eV of that one were tested too, and some lower ones, as where its prefactor is large. Its rate adds the waiting time over any of them that lengthens the wait by a quarter or more in some method. An untested one may still be the slowest. A rate is along that one way, and counts no time in any minimum but the start. A hop's end may fall further. A single hop may be undone, so these aren't the activation energies of diffusion. Climbing-image nudged elastic bands (NEBs) ran towards the likeliest neighbouring minima. A saddle was sought at each hump, and any that converged was relaxed down both sides, until saddles, or NEBs with no hump, joined the two ends, or a few rounds had run. The lowest hops found are given, with each sort of end in turn. Rates are from harmonic transition-state theory with quantum modes and no thermal expansion, times Skodje and Truhlar's tunnelling factor for a parabolic barrier. A prefactor is one saddle's rate divided by exp(−barrier/kT), so it includes the zero-point energy, which the barrier leaves out. Every method's rate has r²SCAN's prefactor, in which any other mode within 15 cm⁻¹ of zero counts as 15. The modes are the whole cell's, at the lower cutoff. Structures and charges are r²SCAN's. In, Ga and Zn count as bonded to O within 2.65, 2.35 and 2.5 Å, and to H within 2.45, 2.2 and 2.25. A bond to O is broken or made if it passes that by 0.15 Å on both sides. Coordinates are in Å from the O, the vacant site, the H or the middle of two H.", "film's_making": "The film is modelled by 7 cubic, periodic and stoichiometric cells of 177 atoms, with no surface and no hydrogen of their own. A learned potential cooled each from a melt, at 30 K/ps from 1,900 to 700 K, at no pressure. Most compositions were cooled more slowly, but those like this one then tend to crystallise. 1 more of this film's cells was dropped for beginning to crystallise. r²SCAN relaxed the cells to zero pressure, though a cube keeps a shear stress of about 1 GPa, and aged them: it put a vacancy (neutral, and +2) or a proton at each O, or a hydride beside each metal atom, relaxed, undid that and relaxed again, and kept any form that was over 0.04 eV lower with no O–O or metal–metal bond. A wider search can still find lower ones. A sputtered or ALD film isn't made so, and its structure may differ.", "known_errors": "At 34 sites r²SCAN's search was repeated with twice the effort and another seed. Of their 50 lowest barriers, 37 stayed within 0.05 eV. The rest moved by a median of 24%, and three several-fold, mostly as the defect began in another form. At the full cutoff and with opposite finite differences, 12 hops' r²SCAN prefactors moved by 0.08 of a decade (root mean square; 20%), but the harmonic approximation itself wasn't tested. Converged again in cells eight times as large, in r²SCAN at the lower cutoff, 61 barriers moved by 0.10 eV (root mean square; 12% of their mean), and most where the defect rearranges the film widely. Nine more had saddles whose filled level lay over r²SCAN's conduction edge or within 0.3 eV of it, and at least four of those ionised. Even with their electrons kept at the defect, the nine fell by 25% on average (17% in HSE06 at those structures), and two by over 75%. At the same structures, 31 r²SCAN barriers differed in VASP by 0.05 eV (root mean square; 6%). Against the RPA at the same structures, 36 barriers of defects with H were on average 12% lower in r²SCAN, and 7 to 8% in HSE06 and DD-PBE0, while HISS's scattered by 12%. For 24 of bare vacancies, the root mean square difference was 5% in HSE06 and DD-PBE0, 10% in r²SCAN and 14% in HISS. ", "lab_check": "We found no measured barrier or rate that is known to be this defect's, so these values are unchecked. Models of films' anneals and transistors' drift that were built on like calculations have missed their tests against measurements.", "cell": {"atoms": "In60 Ga6 Zn6 O105", "side_Å": 13.31, "film's_density_g/cm³": 6.57}, "site": "cell 2, site 141 (In3), an O that was chosen at random, apart from its cell's others", "charges": [{"charge": "+2", "start": {"vacant_O_site_in_the_perfect_film": {"its_metals_(and_how_many_O_each_has)": "In at 2.03 Å (5 O), In at 2.14 Å (6 O), In at 2.18 Å (6 O)", "Bader_charge_e": -1.28, "electron's_potential_energy_over_the_mean_at_O_eV": 0.23}}, "search": "11 relaxations at neighbouring places, 17 NEBs and 16 saddles", "hops": [{"hop": "the vacancy moves", "saddles_on_the_way": 1, "film's_change": {"furthest_move": "O by 2.71 Å", "move_over_0.5_Å": "5 O and 2 In", "bonds_broken": "5 In–O", "bonds_made": "5 In–O and 1 Zn–O"}, "saddle": {"its_unstable_mode_moves_most": "O", "moving_O's_metals": "In at 2.10 Å (5 O), In at 2.12 Å (6 O)", "atoms_within_3.5_Å_of_the_moving_O_xyz": "O 0.00 0.00 0.00; In 1.76 -0.15 1.13; In -1.07 0.18 -1.82; O 2.47 1.20 -0.38; O 0.56 -1.09 2.64; In 1.09 -2.08 -1.79; O -0.96 -1.93 -2.04; In 0.95 2.72 -0.78; O 1.22 -0.23 -2.75; O -0.64 2.19 -2.09; O -2.34 -1.95 0.89; O -0.14 3.03 1.16; In -1.94 2.14 1.59", "imaginary_wavenumber_cm⁻¹": 162}, "end": {"metals_about_the_emptied_site": "In4"}, "end_over_the_start_eV": {"r²SCAN": -0.47, "HSE06": -0.44, "DD-PBE0": -0.45, "HISS": -0.4, "HSE06, relaxed": -0.47}, "barrier_eV": {"r²SCAN": 0.69, "HSE06": 0.75, "DD-PBE0": 0.75, "HISS": 0.88, "HSE06, relaxed": 0.75}, "barrier's_range_across_methods": {"eV": 0.19, "percent_of_their_mean": 25}, "zero-point_change_eV": -0.02, "rates": {"100 °C": {"prefactor_THz": 2.0, "log10_of_the_rate_per_second": {"r²SCAN": 3.0, "HSE06": 2.2, "DD-PBE0": 2.2, "HISS": 0.5, "HSE06, relaxed": 2.2}, "range_in_decades": 2.5}, "250 °C": {"prefactor_THz": 1.9, "log10_of_the_rate_per_second": {"r²SCAN": 5.6, "HSE06": 5.1, "DD-PBE0": 5.1, "HISS": 3.8, "HSE06, relaxed": 5.0}, "range_in_decades": 1.8}, "400 °C": {"prefactor_THz": 1.8, "log10_of_the_rate_per_second": {"r²SCAN": 7.1, "HSE06": 6.7, "DD-PBE0": 6.7, "HISS": 5.7, "HSE06, relaxed": 6.6}, "range_in_decades": 1.4}}}, {"hop": "the vacancy moves", "saddles_on_the_way": 2, "film's_change": {"furthest_move": "O by 2.50 Å", "move_over_0.5_Å": "6 O and 1 In", "bonds_broken": "4 In–O", "bonds_made": "5 In–O and 1 Zn–O"}, "saddle": {"its_unstable_mode_moves_most": "O", "moving_O's_metals": "In at 2.00 Å (4 O), In at 2.04 Å (5 O), In at 2.10 Å (5 O)", "atoms_within_3.5_Å_of_the_moving_O_xyz": "O 0.00 0.00 0.00; In -1.13 1.33 0.96; In 1.45 -1.26 0.70; In 0.28 -0.20 -2.07; O 1.27 -1.89 -1.31; O -0.75 1.67 -1.95; O 0.64 -1.15 2.62; O -3.01 0.62 0.94; O 3.30 -0.17 0.30; O -0.75 3.23 0.28; O -0.45 1.87 2.84", "imaginary_wavenumber_cm⁻¹": 116}, "end": {"metals_about_the_emptied_site": "In4"}, "end_over_the_start_eV": {"r²SCAN": 0.31, "HSE06": 0.4, "DD-PBE0": 0.41, "HISS": 0.63, "HSE06, relaxed": 0.39}, "barrier_eV": {"r²SCAN": 0.77, "HSE06": 0.75, "DD-PBE0": 0.75, "HISS": 0.83, "HSE06, relaxed": 0.73}, "barrier's_range_across_methods": {"eV": 0.1, "percent_of_their_mean": 13}, "zero-point_change_eV": -0.01, "rates": {"100 °C": {"prefactor_THz": 20.0, "log10_of_the_rate_per_second": {"r²SCAN": 2.9, "HSE06": 3.1, "DD-PBE0": 3.1, "HISS": 2.1, "HSE06, relaxed": 3.5}, "range_in_decades": 1.4}, "250 °C": {"prefactor_THz": 21.0, "log10_of_the_rate_per_second": {"r²SCAN": 5.9, "HSE06": 6.1, "DD-PBE0": 6.1, "HISS": 5.4, "HSE06, relaxed": 6.3}, "range_in_decades": 1.0}, "400 °C": {"prefactor_THz": 22.0, "log10_of_the_rate_per_second": {"r²SCAN": 7.6, "HSE06": 7.7, "DD-PBE0": 7.7, "HISS": 7.1, "HSE06, relaxed": 7.9}, "range_in_decades": 0.7}}}, {"hop": "the vacancy moves", "saddles_on_the_way": 1, "film's_change": {"furthest_move": "O by 2.82 Å", "move_over_0.5_Å": "10 O and 5 In", "bonds_broken": "5 In–O", "bonds_made": "8 In–O and 1 Zn–O"}, "saddle": {"its_unstable_mode_moves_most": "O", "moving_O's_metals": "In at 2.07 Å (5 O), In at 2.31 Å (6 O), In at 2.53 Å (5 O)", "atoms_within_3.5_Å_of_the_moving_O_xyz": "O 0.00 0.00 0.00; In -0.91 1.83 0.34; In 0.05 -0.82 2.16; In -0.95 -0.28 -2.33; O -1.91 0.75 1.86; O 0.09 -2.05 -1.96; O -1.38 -2.17 1.32; In -0.57 -3.08 -0.31; O -0.01 3.05 -1.12; In 2.06 -1.27 -2.21; O 1.65 0.82 -2.90", "imaginary_wavenumber_cm⁻¹": 96}, "end": {"metals_about_the_emptied_site": "In3"}, "end_over_the_start_eV": {"r²SCAN": -0.02, "HSE06": 0.04, "DD-PBE0": 0.04, "HISS": 0.12, "HSE06, relaxed": 0.05}, "barrier_eV": {"r²SCAN": 0.89, "HSE06": 1.11, "DD-PBE0": 1.11, "HISS": 1.43, "HSE06, relaxed": 1.12}, "barrier's_range_across_methods": {"eV": 0.54, "percent_of_their_mean": 48}, "zero-point_change_eV": -0.07, "rates": {"100 °C": {"prefactor_THz": 9.3, "log10_of_the_rate_per_second": {"r²SCAN": 1.0, "HSE06": -2.0, "DD-PBE0": -2.0, "HISS": -6.3, "HSE06, relaxed": -2.2}, "range_in_decades": 7.3}, "250 °C": {"prefactor_THz": 6.9, "log10_of_the_rate_per_second": {"r²SCAN": 4.3, "HSE06": 2.1, "DD-PBE0": 2.1, "HISS": -0.9, "HSE06, relaxed": 2.0}, "range_in_decades": 5.2}, "400 °C": {"prefactor_THz": 6.1, "log10_of_the_rate_per_second": {"r²SCAN": 6.1, "HSE06": 4.5, "DD-PBE0": 4.5, "HISS": 2.1, "HSE06, relaxed": 4.4}, "range_in_decades": 4.1}}}]}, {"charge": "0", "start": {"vacant_O_site_in_the_perfect_film": {"its_metals_(and_how_many_O_each_has)": "In at 2.03 Å (5 O), In at 2.14 Å (6 O), In at 2.18 Å (6 O)", "Bader_charge_e": -1.28, "electron's_potential_energy_over_the_mean_at_O_eV": 0.23}, "trapped_electrons": {"of_the_highest_filled_level": "In with 4 O has 16% (and gains 0.51 e), In with 4 O has 9% (and gains 0.27 e)", "closest_of_those_metals": "In–In at 3.20 Å, against 3.50 in the perfect film"}}, "search": "12 relaxations at neighbouring places, 8 NEBs and 9 saddles", "ionising": "It can give electrons to the conduction band. In r²SCAN the lowest such way found has its top 0.08 eV over the start. That is only an upper bound, and has no rate, since the band lies well over its true edge at this k-point. That way is lower than any hop that was found at this charge, so in r²SCAN it would probably ionise first.", "hops": [{"hop": "the vacancy moves", "saddles_on_the_way": 1, "film's_change": {"furthest_move": "O by 2.66 Å", "move_over_0.5_Å": "1 O", "bonds_broken": "2 In–O", "bonds_made": "3 In–O"}, "saddle": {"its_unstable_mode_moves_most": "O", "moving_O's_metals": "In at 2.12 Å (5 O), In at 2.20 Å (5 O), In at 2.27 Å (6 O)", "atoms_within_3.5_Å_of_the_moving_O_xyz": "O 0.00 0.00 0.00; In -1.35 1.34 -0.93; In -1.42 -1.43 0.87; In 0.55 1.14 1.88; O -0.77 -0.32 2.66; O -1.21 2.32 1.10; O 1.66 -2.31 0.09; In -0.76 -1.40 -2.45; O 0.30 2.36 -1.72; In 2.97 -0.86 0.59; O 2.36 0.12 2.26; O -3.14 -0.24 1.36; In 2.31 1.91 -1.69", "imaginary_wavenumber_cm⁻¹": 118}, "end": {"trapped_electrons": {"of_the_highest_filled_level": "In with 4 O has 9% (and gains 0.54 e), In with 4 O has 6% (and gains 0.37 e), In with 4 O has 6% (and gains 0.34 e)", "closest_of_those_metals": "In–In at 3.04 Å, against 3.50 in the perfect film"}, "metals_about_the_emptied_site": "In3"}, "end_over_the_start_eV": {"r²SCAN": 0.62, "HSE06": 0.59, "DD-PBE0": 0.55, "HISS": 0.49}, "barrier_eV": {"r²SCAN": 1.79, "HSE06": 1.84, "DD-PBE0": 1.84, "HISS": 1.99, "HSE06, relaxed": 1.88}, "barrier's_range_across_methods": {"eV": 0.21, "percent_of_their_mean": 11}, "zero-point_change_eV": -0.02, "rates": {"100 °C": {"prefactor_THz": 8.9, "log10_of_the_rate_per_second": {"DD-PBE0": -12.0, "HISS": -14.0}, "range_in_decades": 2.0}, "250 °C": {"prefactor_THz": 8.8, "log10_of_the_rate_per_second": {"DD-PBE0": -4.8, "HISS": -6.3}, "range_in_decades": 1.4}, "400 °C": {"prefactor_THz": 8.7, "log10_of_the_rate_per_second": {"DD-PBE0": -0.9, "HISS": -2.0}, "range_in_decades": 1.1}}, "notes": ["At the saddle, in r²SCAN, HSE06 and relaxed HSE06, the highest filled level lies over the conduction edge or within 0.3 eV of it, so in a larger cell the band may take its electrons.", "At the end, relaxing in HSE06 led to another structure, with a move of 0.5 Å, so that has no value."]}], "notes": ["At the start, in r²SCAN and HSE06, the highest filled level lies over the conduction edge or within 0.3 eV of it, so in a larger cell the band may take its electrons."]}], "note_on_the_runs": "A run of rough relaxations has up to four, with the time of all and the steps of the longest.", "run_times": ["rough r²SCAN relaxations of a search, in our DFT code, 6 runs (176 atoms): 337 to 463 s each on 8 vCPUs (AMD EPYC).", "rough r²SCAN bands, with their saddles and descents, in our DFT code, 25 runs (176 atoms): 144 to 1,995 s each on 8 vCPUs (AMD EPYC).", "r²SCAN saddle search and single point, in our DFT code, 4 runs (176 atoms): 384 to 645 s each on 8 vCPUs (AMD EPYC).", "single points in HSE06, DD-PBE0, HISS, with the search for lower states, in our DFT code, 8 runs (176 atoms): 39 to 105 s each on one H200.", "HSE06 saddle search and single point, in our DFT code, 4 runs (176 atoms): 31 to 36 s each on one H200.", "r²SCAN relaxation and single point, in our DFT code, 5 runs (176 atoms): 217 to 503 s each on 8 vCPUs (AMD EPYC).", "HSE06 relaxation and single point, in our DFT code, 4 runs (176 atoms): 21 to 27 s each on one H200.", "the whole cell's rough r²SCAN force constants, by finite differences, in our DFT code, 6 runs (176 atoms): 197 to 224 s each on one H200."]}